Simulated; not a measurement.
{"series": "Ni clusters on Ru(0001), with a full layer of H in fcc hollows", "what_changes": "the number of atoms", "about": "These values are gathered from the members' own records, and the series may have further members that aren't given here. A pair of members is compared in the methods that have both. The methods disagree on it if two put it in opposite orders, each by more than any stated margin, and it's otherwise too close to tell if one is within that margin. Signs are counted likewise. A percentage is null where the mean size is within the margin. Agreement between methods doesn't show that they're right.", "quantities": [{"quantity": "energy per atom over the bulk metal, in eV", "methods_and_checks": ["Slab DFT in our DFT code, on the lowest flat and heaped clusters that a search with learned potentials and DFT found. Each semilocal method relaxed those, and any hybrid's or VASP's values are single points. A positive binding is a gain. One that breaks or much stretches a bond of the slab counts as reacted, and is used only where no other was found, or where most clusters react. A cluster is heaped if an atom sits on top of others, or stands over 1.2 Å above one and clearly further from the slab, so an upright one counts. Any other is called flat, and can be tilted, puckered or even three-dimensional. Either may be a saddle. This method missed our own marks against measurements. In r²SCAN+rVV10, dimers' binding on metals had a median error of 47% (0.09 eV; always guessing the measured median gives 34%), too strong in 6 of 14, with the right sign in 10 of 11 changes over 0.1 eV. Lone atoms' binding, nearly all on metals, had a median error of 26% (0.53 eV; always guessing the measured median gives 15%), too strong in 21 of 26, with the right sign in 48 of 62 changes over 0.1 eV. Whether the flat cluster of six is the lower gave the observed wetting in 50 of 59 pairs, and wrongly said 'wets' in 9 and 'does not wet' in 0, while guessing that metals alone are wetted gets 50. No nitride, silica or passivated face was among these. The search can miss a form's lowest cluster, and the slab, its mesh or a sheet's cell can be too small. A search of twice the effort from another seed, on 25 random pairs whose surface mostly stays intact, ended over 0.1 eV lower for 8 of 129 structures and as much higher for 1 (by at most 1.2 eV, or 11% of that one's binding against free atoms). It found 6 forms that the first hadn't, and missed 3. With a denser mesh (and a metal one layer thicker) or a wider sheet, the binding per atom of 12 clusters of four against free atoms moved by at most 0.09 eV (2%). Heaped less flat moved by at most 0.11 eV (10% of its mean size), but for one case whose new search missed the lowest heap, by 2.0 eV."], "members": [{"member": "2 atoms", "note": "The surface reacts, and a lower structure may well have been missed.", "r²SCAN+rVV10": 0.93, "RPBE": 0.71}, {"member": "3 atoms", "note": "The surface reacts, and a lower structure may well have been missed.", "r²SCAN+rVV10": 0.72, "RPBE": 0.55}], "agreement": {"margin": 0.04, "RPBE against r²SCAN+rVV10": {"on_each_member's_sign": {"agree": 2, "disagree": 0}, "on_each_pair's_order": {"agree": 1, "disagree": 0}, "mean_difference": -0.195, "mean_absolute_difference_as_percent_of_the_mean_size": 23.6, "mean_absolute_difference_in_changes_between_members_as_percent_of_their_mean_size": 23.8}}}]}